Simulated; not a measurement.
{"formula": "Ra2HOAt", "space_group": "C2/m", "property": "band gap", "method": {"name": "HSE06, without phonons or spin–orbit coupling, but for the values that name the coupling", "program": "dft", "known_error": "We have no test against measurement on compounds of Po or At, and in our tests on 56 of Tl, Pb or Bi, HSE06 without spin–orbit coupling missed the measured gap by 0.5 eV on average, and was usually too wide."}, "notes": ["The change that spin–orbit coupling makes to the gap is from HSE06 made self-consistent with it.", "In our tests on 16 gaps under 4 eV, HSE06 with the coupling was 0.2 eV narrower than measured on average, and it can be 1 eV narrower in an ionic crystal.", "Coordinates of k are in the reciprocal axes of the conventional cell.", "The remaining notes are on the crystal's structure and ground state.", "Nearly all the compounds of At and Ra from which the hull is built are copies of like elements' compounds, so a missing competing phase is likelier than usual.", "Spin–orbit coupling, left out unless a result names it, is strong in At. In our r²SCAN tests it raised four astatides' formation energies by 0.2 eV per At atom, lowered KAtF₄'s by as much, and narrowed the astatides' gaps by up to 0.9 eV."], "values": {"band_gap_eV": 3.62, "gap_type": "indirect", "valence_top_at": "zone-boundary point k = (0.5, 0.5, −0.5)", "conduction_bottom_at": "zone-boundary point k = (0, 0, 0.5)", "least_direct_gap_eV": 3.77, "least_direct_gap_at": "zone-boundary point k = (0, 0, 0.5)", "band_gap_with_spin_orbit_eV": 3.31, "gap_type_with_spin_orbit": "direct, or nearly so", "least_direct_gap_with_spin_orbit_eV": 3.31}, "structure": {"cell": {"a": 14.638, "b": 4.487, "c": 10.971, "beta": 119}, "sites": [["Ra", "4i", 0.0395, 0, 0.3044], ["Ra", "4i", 0.3508, 0, 0.9445], ["O", "4i", 0.4667, 0, 0.825], ["H", "4i", 0.1488, 0, 0.9265], ["At", "4i", 0.3307, 0, 0.3615]], "relaxed_in": "r²SCAN+rVV10", "starting_structure": "a guess, made by putting other elements into another crystal's structure, with its cell estimated from like compounds, by learned potentials and a fit to DFT's volumes"}, "ground_state": {"method": "r²SCAN+rVV10", "program": "dft", "energy_above_hull_meV_per_atom": 0, "band_gap_eV": 3.01, "band_gap_with_spin_orbit_eV": 2.91, "magnetic_order": "none"}, "run_times": {"this_property": ["HSE06 single point with band energies, 2 runs (10 atoms): 15 s (16 k-points, bands at 1 k-point) and 49 s (24 k-points, bands at 7 k-points) on 16 vCPUs (Intel Xeon).", "HSE06+SOC single point with band energies (10 atoms, 16 k-points, bands at 1 k-point): 9.7 min on 32 vCPUs (Intel Xeon).", "Together these used 5.4 vCPU-hours."]}}